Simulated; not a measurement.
{"formula": "Ra2GdNbO6", "space_group": "Fm-3m", "property": "refractive index and optical absorption", "method": {"name": "r²SCAN by independent particles, moved to HSE06's gap, without excitons, local fields, phonons or spin–orbit coupling", "program": "dft", "known_error": "We have no test on magnets, and in our tests on 54 other crystals with direct gaps over 1.2 eV, it missed the refractive index measured below the gap by 3% on average."}, "notes": ["In a magnet one shift for all transitions is crude, and those within an ion's own shell, which colour many such crystals, are missing. r²SCAN misplaces the f levels of Gd, so the transitions from or to them are unreliable.", "Spin–orbit coupling, which is left out, narrows the band gap by an estimated 0.06 eV, and may move the onsets by as much.", "The onsets share the error of HSE06's gap. In our tests on 35 oxides of early transition metals to which it gave over 4 eV, HSE06's gap was always wider than the measured one, mostly an edge of absorption, by 1.0 eV on average.", "Coordinates of k are in the reciprocal axes of the conventional cell.", "The remaining notes are on the crystal's structure and ground state.", "Nearly all the compounds of Ra from which the hull is built are copies of like elements' compounds, so a missing competing phase is likelier than usual.", "In a wide-gap oxide of Ti, V, Nb, Ta, Mo or W, the gap in r²SCAN is typically 0 to 15% below the measured edge of absorption, by our tests.", "r²SCAN can choose the wrong magnetic order, or give one to a crystal that really has none."], "caution": "The crystal's structure or ground state is in some doubt; see the notes after the results.", "structure": {"cell": {"a": 8.597}, "sites": [["Ra", "8c", 0.25, 0.25, 0.25], ["Gd", "4a", 0, 0, 0], ["Nb", "4b", 0.5, 0.5, 0.5], ["O", "24e", 0.2667, 0, 0]], "relaxed_in": "r²SCAN", "starting_structure": "a guess, made by putting other elements into another crystal's structure, with its cell estimated from like compounds, by learned potentials and a fit to DFT's volumes"}, "values": {"refractive_index_at_long_wavelengths": 2.08, "electronic_permittivity": 4.34, "refractive_index_at_589_nm": 2.13, "abbe_number": 31, "onset_of_direct_absorption_at_1_per_μm_eV": 4.44, "onset_above_band_gap_eV": 0.03, "onset_of_direct_absorption_at_10_per_μm_eV": 5.02, "direct_absorption_at_589_nm_per_μm": 0, "efficiency_of_an_ideal_solar_cell_0.5_μm_thick_by_direct_absorption_percent": 0.0}, "ground_state": {"method": "r²SCAN", "program": "dft", "energy_above_hull_meV_per_atom": 0, "magnetic_order": "ferromagnetic", "kind_of_order_is_decided_in_this_method": false}, "notes_on_the_results": {"notes": ["Every transition is moved up by 1.01 eV, which makes the least direct gap 4.43 eV, as in HSE06. The band gap in HSE06 is 4.41 eV, and without phonons nothing is absorbed between the two.", "The transition across r²SCAN's least direct gap, at a point near k = (0.13, 0, 0), is weak: its Kane energy 2|p|²/m is 0.66 eV, as a mean over polarisations. That is summed over the 2 transitions within about 0.03 eV of the lowest. The first transition at that point whose mean Kane energy is 1 eV or more lies 0.94 eV higher.", "Up to 11 eV, the mean ε₂, smoothed by 0.1 eV, has peaks of 7.0 at 6.2 eV and 5.8 at 8.9 eV.", "The remaining notes are on the crystal's structure and ground state.", "The magnetic order is undecided, since the lowest states are too close to rank with confidence.", "The gap depends on the order: in r²SCAN and on the same k-points, another state, with opposed spins and no net moment, has a gap that is 0.11 eV wider."]}, "run_times": {"this_property": ["HSE06 single point with band energies (10 atoms, 3×3×3 k-mesh, bands at 6 k-points, spin-polarised): 23 s on 16 vCPUs (Intel Xeon).", "r²SCAN single point with independent-particle optics, 2 runs (10 atoms, 6×6×6 k-mesh, spin-polarised): 38 s (1 k-point for the optics, 45 empty bands) and 5.5 min (61 empty bands, k·p interpolation between the k-points) on 4 vCPUs (Intel Xeon).", "Together these used 31 vCPU-minutes."]}}